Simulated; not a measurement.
{"series": "Diffusion of Cr along interfaces of Rh (fcc)", "what_changes": "the liner or cap", "about": "These values are gathered from the members' own records, and the series may have further members that aren't given here. A pair of members is compared in the methods that have both. The methods disagree on it if two put it in opposite orders, each by more than any stated margin, and it's otherwise too close to tell if one is within that margin. Signs are counted likewise. A percentage is null where the mean size is within the margin. Agreement between methods doesn't show that they're right.", "quantities": [{"quantity": "activation energy in the easiest direction, in eV", "methods_and_checks": ["r²SCAN forms and saddles in the DFT code, from a learned potential's search, with the other methods as single points on those structures, scaled to their own lattices. They're at 0 K, with one defect in a small periodic cell. Each activation energy counts from the lowest state in its own cell, so an interface that binds the mover can have a higher one than the crystal and still carry more. H, B, C, N and O were made to travel only as interstitials. Guests weren't tried inside the liner or cap. This sort missed its lab check, of activation energies along wires' interfaces. Differences between liners or caps were off by 0.39 eV, or 128% of their measured size. Real liners and caps are often amorphous, and ours are crystals."], "members": [{"member": "coincidence interface of Rh(111) with O-terminated α-quartz SiO2(0001)", "note": "For Cr as an interstitial, or on a site beside an interstitial Rh atom, at the interface: the host can rebuild around it into a structure that is 0.31 eV lower in r²SCAN, at the relaxations' settings. That was set aside, so its forms here are only metastable, and a route through rebuilt ones might have a lower top.", "r²SCAN": 2.65, "PBEsol": 2.61, "RPBE": 2.54}, {"member": "coincidence interface of Rh(111) with Ti-terminated TiN(111)", "r²SCAN": 3.23, "PBEsol": 3.45, "RPBE": 2.94}, {"member": "coincidence interface of Rh(111) with β-Si3N4(0001)", "r²SCAN": 2.73, "RPBE": 2.46}], "agreement": {"margin": 0.05, "RPBE against r²SCAN": {"on_each_member's_sign": {"agree": 3, "disagree": 0}, "on_each_pair's_order": {"agree": 2, "disagree": 1}, "mean_difference": -0.223, "mean_absolute_difference_as_percent_of_the_mean_size": 7.8, "mean_absolute_difference_in_changes_between_members_as_percent_of_their_mean_size": 31.0}, "PBEsol against r²SCAN": {"on_each_member's_sign": {"agree": 2, "disagree": 0}, "on_each_pair's_order": {"agree": 1, "disagree": 0}, "mean_difference": 0.09, "mean_absolute_difference_as_percent_of_the_mean_size": 4.4, "mean_absolute_difference_in_changes_between_members_as_percent_of_their_mean_size": 44.8}}}, {"quantity": "segregation energy of the lowest state, in eV (negative where it's bound)", "methods_and_checks": ["r²SCAN forms and saddles in the DFT code, from a learned potential's search, with the other methods as single points on those structures, scaled to their own lattices. They're at 0 K, with one defect in a small periodic cell. Each activation energy counts from the lowest state in its own cell, so an interface that binds the mover can have a higher one than the crystal and still carry more. H, B, C, N and O were made to travel only as interstitials. Guests weren't tried inside the liner or cap. This sort missed its lab check, of activation energies along wires' interfaces. Differences between liners or caps were off by 0.39 eV, or 128% of their measured size. Real liners and caps are often amorphous, and ours are crystals."], "members": [{"member": "coincidence interface of Rh(111) with O-terminated α-quartz SiO2(0001)", "note": "For Cr as an interstitial, or on a site beside an interstitial Rh atom, at the interface: the host can rebuild around it into a structure that is 0.31 eV lower in r²SCAN, at the relaxations' settings. That was set aside, so its forms here are only metastable, and a route through rebuilt ones might have a lower top.", "r²SCAN": -2.22, "PBEsol": -1.68, "RPBE": -1.88}, {"member": "coincidence interface of Rh(111) with Ti-terminated TiN(111)", "r²SCAN": 0.12, "PBEsol": 0.16, "RPBE": 0.13}, {"member": "coincidence interface of Rh(111) with β-Si3N4(0001)", "r²SCAN": -0.39, "RPBE": -0.26}], "agreement": {"margin": 0.05, "RPBE against r²SCAN": {"on_each_member's_sign": {"agree": 3, "disagree": 0}, "on_each_pair's_order": {"agree": 3, "disagree": 0}, "mean_difference": 0.16, "mean_absolute_difference_as_percent_of_the_mean_size": 17.6, "mean_absolute_difference_in_changes_between_members_as_percent_of_their_mean_size": 14.1}, "PBEsol against r²SCAN": {"on_each_member's_sign": {"agree": 2, "disagree": 0}, "on_each_pair's_order": {"agree": 1, "disagree": 0}, "mean_difference": 0.29, "mean_absolute_difference_as_percent_of_the_mean_size": 24.8, "mean_absolute_difference_in_changes_between_members_as_percent_of_their_mean_size": 21.4}}}, {"quantity": "activation energy in the easiest direction less the perfect crystal's, in eV", "methods_and_checks": ["r²SCAN forms and saddles in the DFT code, from a learned potential's search, with the other methods as single points on those structures, scaled to their own lattices. They're at 0 K, with one defect in a small periodic cell. Each activation energy counts from the lowest state in its own cell, so an interface that binds the mover can have a higher one than the crystal and still carry more. H, B, C, N and O were made to travel only as interstitials. Guests weren't tried inside the liner or cap. This sort missed its lab check, of activation energies along wires' interfaces. Differences between liners or caps were off by 0.39 eV, or 128% of their measured size. Real liners and caps are often amorphous, and ours are crystals."], "members": [{"member": "coincidence interface of Rh(111) with O-terminated α-quartz SiO2(0001)", "note": "For Cr as an interstitial, or on a site beside an interstitial Rh atom, at the interface: the host can rebuild around it into a structure that is 0.31 eV lower in r²SCAN, at the relaxations' settings. That was set aside, so its forms here are only metastable, and a route through rebuilt ones might have a lower top.", "r²SCAN": -0.98, "PBEsol": -1.22, "RPBE": -0.75}, {"member": "coincidence interface of Rh(111) with Ti-terminated TiN(111)", "r²SCAN": -0.39, "PBEsol": -0.38, "RPBE": -0.35}, {"member": "coincidence interface of Rh(111) with β-Si3N4(0001)", "r²SCAN": -0.89, "RPBE": -0.83}], "agreement": {"margin": 0.05, "RPBE against r²SCAN": {"on_each_member's_sign": {"agree": 3, "disagree": 0}, "on_each_pair's_order": {"agree": 2, "disagree": 1}, "mean_difference": 0.11, "mean_absolute_difference_as_percent_of_the_mean_size": 14.6, "mean_absolute_difference_in_changes_between_members_as_percent_of_their_mean_size": 32.2}, "PBEsol against r²SCAN": {"on_each_member's_sign": {"agree": 2, "disagree": 0}, "on_each_pair's_order": {"agree": 1, "disagree": 0}, "mean_difference": -0.115, "mean_absolute_difference_as_percent_of_the_mean_size": 18.2, "mean_absolute_difference_in_changes_between_members_as_percent_of_their_mean_size": 42.4}}}, {"quantity": "activation energy of that mover's dilute flux in the easiest direction less the perfect crystal's, in eV (with the segregation energy counted)", "methods_and_checks": ["r²SCAN forms and saddles in the DFT code, from a learned potential's search, with the other methods as single points on those structures, scaled to their own lattices. They're at 0 K, with one defect in a small periodic cell. Each activation energy counts from the lowest state in its own cell, so an interface that binds the mover can have a higher one than the crystal and still carry more. H, B, C, N and O were made to travel only as interstitials. Guests weren't tried inside the liner or cap. This sort missed its lab check, of activation energies along wires' interfaces. Differences between liners or caps were off by 0.39 eV, or 128% of their measured size. Real liners and caps are often amorphous, and ours are crystals."], "members": [{"member": "coincidence interface of Rh(111) with O-terminated α-quartz SiO2(0001)", "note": "For Cr as an interstitial, or on a site beside an interstitial Rh atom, at the interface: the host can rebuild around it into a structure that is 0.31 eV lower in r²SCAN, at the relaxations' settings. That was set aside, so its forms here are only metastable, and a route through rebuilt ones might have a lower top.", "r²SCAN": -3.2, "PBEsol": -2.89, "RPBE": -2.63}, {"member": "coincidence interface of Rh(111) with Ti-terminated TiN(111)", "r²SCAN": -0.27, "PBEsol": -0.21, "RPBE": -0.22}, {"member": "coincidence interface of Rh(111) with β-Si3N4(0001)", "r²SCAN": -1.28, "RPBE": -1.09}], "agreement": {"margin": 0.05, "RPBE against r²SCAN": {"on_each_member's_sign": {"agree": 3, "disagree": 0}, "on_each_pair's_order": {"agree": 3, "disagree": 0}, "mean_difference": 0.27, "mean_absolute_difference_as_percent_of_the_mean_size": 17.1, "mean_absolute_difference_in_changes_between_members_as_percent_of_their_mean_size": 17.7}, "PBEsol against r²SCAN": {"on_each_member's_sign": {"agree": 2, "disagree": 0}, "on_each_pair's_order": {"agree": 1, "disagree": 0}, "mean_difference": 0.185, "mean_absolute_difference_as_percent_of_the_mean_size": 10.7, "mean_absolute_difference_in_changes_between_members_as_percent_of_their_mean_size": 8.5}}}]}